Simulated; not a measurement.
{"formula": "BeS", "space_group": "P6_3mc", "property": "lattice thermal conductivity", "of": {"temperature_K": 300}, "method": {"name": "the phonons' Boltzmann equation with three-phonon, four-phonon and isotope scattering, and wave-like tunnelling between branches, on forces from r²SCAN", "program": "The DFT code, phono3py 4.13 and FourPhonon 1.3, with our own scripts for the force constants", "known_error": "In our test of r²SCAN near 300 K on 44 crystals that are bonded in three dimensions, it lay typically 13% above single crystals' measured values and 50% above polycrystals', and one in ten was off by a factor of 2."}, "notes": ["The conductivity is a mean over directions, for the perfect lattice as it is at 0 K, whether or not that survives to this temperature.", "The force constants were fitted to the forces in 50 randomly displaced supercells, with Born charges found by perturbation theory with r²SCAN.", "The strongest bonds set the cubic forces' share, which says little of a loosely held atom.", "The carriers' medians are weighted by the heat that each mode carries, and that of the free path needn't be the product of the other two. These medians follow whichever modes still carry the heat, so more scattering can raise them.", "Branches are counted from the lowest at each wavevector.", "The phonons' mesh has 243 wavevectors, and a listed mode's share of the heat is that of all its equivalent wavevectors together. The modes nearest Γ also stand for the longer waves that the mesh misses, so their shares, and those of the lowest frequencies, depend on the mesh.", "Tunnelling between branches is in the conductivity, and is left out of the shares of the heat and of the medians.", "The grains' walls are taken to scatter every phonon.", "An element's sites are numbered in the order in which the structure lists them.", "Wavevectors q are in the reciprocal axes of the conventional cell.", "The remaining notes are on the crystal's structure and ground state.", "The gap in r²SCAN is typically 20 to 30% too narrow, by our tests."], "caution": "Some of these results are doubtful; see the notes after them.", "values": {"conductivity_W_per_m_K": 98, "conductivity_by_axis_W_per_m_K": null, "isotopically_pure_conductivity_W_per_m_K": 100, "conductivity_in_100_nm_grains_W_per_m_K": 41, "frequency_below_which_heat_is_carried_in_100_nm_grains_cm-1": {"50%": 201, "90%": 287}, "percent_of_heat_by_the_lowest_three_branches_in_100_nm_grains": 12, "lattice_thermal_diffusivity_mm2_per_s": 47, "isochoric_heat_capacity_MJ_per_m3_K": 2.08, "heat_carriers": {"median_free_path_nm": 160, "median_speed_km_per_s": 4.7, "median_lifetime_ps": 31, "percent_of_heat_capacity_that_carries_half_the_heat": 3.8}, "frequency_below_which_heat_is_carried_cm-1": {"50%": 145, "90%": 259}, "percent_of_heat_by_frequency_cm-1": {"0 to 100": 25, "100 to 150": 28, "150 to 200": 15, "200 to 250": 19, "250 to 300": 9, "over 300": 4}, "percent_of_heat_by_branch": {"1": 11, "2": 9, "3": 5, "4": 5, "5": 5, "6": 5, "7 to 84": 61}, "modes_that_carry_the_most_heat": [{"branch": 1, "at": "q = (1/9, 0, 1/3)", "equivalent_wavevectors": 12, "frequency_cm-1": 65, "speed_km_per_s": 5.0, "lifetime_ps": 110, "percent_of_heat": 4.0}, {"branch": 10, "at": "q = (1/9, 0, 1/3)", "equivalent_wavevectors": 12, "frequency_cm-1": 115, "speed_km_per_s": 8.5, "lifetime_ps": 40, "percent_of_heat": 3.9}, {"branch": 2, "at": "q = (1/9, 0, 1/3)", "equivalent_wavevectors": 12, "frequency_cm-1": 67, "speed_km_per_s": 4.9, "lifetime_ps": 100, "percent_of_heat": 3.4}, {"branch": 1, "at": "q = (1/9, 0, 0)", "equivalent_wavevectors": 6, "frequency_cm-1": 62, "speed_km_per_s": 4.8, "lifetime_ps": 130, "percent_of_heat": 2.3}, {"branch": 9, "at": "q = (1/9, 0, 0)", "equivalent_wavevectors": 6, "frequency_cm-1": 112, "speed_km_per_s": 8.4, "lifetime_ps": 40, "percent_of_heat": 2.1}, {"branch": 2, "at": "q = (1/9, 0, 0)", "equivalent_wavevectors": 6, "frequency_cm-1": 65, "speed_km_per_s": 4.8, "lifetime_ps": 110, "percent_of_heat": 1.9}, {"branch": 11, "at": "q = (1/9, 0, 1/3)", "equivalent_wavevectors": 12, "frequency_cm-1": 122, "speed_km_per_s": 8.3, "lifetime_ps": 40, "percent_of_heat": 1.6}, {"branch": 6, "at": "q = (0, 0, 1/3)", "equivalent_wavevectors": 2, "frequency_cm-1": 54, "speed_km_per_s": 9.5, "lifetime_ps": 180, "percent_of_heat": 1.5}], "heat_capacity_weighted_anharmonic_linewidth_percent_of_frequency": 0.32, "cubic_forces_at_classical_thermal_displacements_percent_of_harmonic": 15, "four_phonon_percent_of_heat_carrying_phonons_scattering": 4, "tunnelling_percent_of_conductivity": 2}, "structure": {"cell": {"a": 3.442, "c": 39.393}, "sites": [["Be", "2a", 0, 0, 0], ["Be", "2a", 0, 0, 0.2141], ["Be", "2b", "1/3", "2/3", 0.0714], ["Be", "2b", "1/3", "2/3", 0.2855], ["Be", "2b", "1/3", "2/3", 0.4286], ["Be", "2b", "1/3", "2/3", 0.6428], ["Be", "2b", "1/3", "2/3", 0.857], ["S", "2a", 0, 0, 0.0535], ["S", "2a", 0, 0, 0.2677], ["S", "2b", "1/3", "2/3", 0.1249], ["S", "2b", "1/3", "2/3", 0.339], ["S", "2b", "1/3", "2/3", 0.4821], ["S", "2b", "1/3", "2/3", 0.6963], ["S", "2b", "1/3", "2/3", 0.9107]], "relaxed_in": "r²SCAN", "starting_structure": "a guess, made by putting other elements into another crystal's structure, and relaxing or resizing it with learned potentials"}, "ground_state": {"method": "r²SCAN", "program": "dft", "energy_above_hull_meV_per_atom": 0, "magnetic_order": "none"}, "notes_on_the_results": {"notes": ["The values by direction aren't settled, since the mesh of phonons is too coarse for them.", "The conductivity would be 5% higher without four-phonon scattering, and 6% lower in the relaxation-time approximation.", "Tunnelling isn't calculated again for the mean values without four-phonon scattering, with one isotope of each element and in grains, but is held at 1.5 W/(m K).", "By the fitted force constants, the lowest optical mode at Γ is 42 cm⁻¹, moving the atoms mostly perpendicular to c, with 78% of its kinetic energy on S (22% on S3 and 19% on S6) and 22% on Be; and the lowest mode of the waves that double the cell, at A, is 21 cm⁻¹, moving the atoms mostly perpendicular to c, with 78% of its kinetic energy on S (11% on S1 and 11% on S2) and 22% on Be. Under 40 cm⁻¹ the fit can be off by tens of cm⁻¹, and can hide a weak instability.", "In its harmonic spectrum, by frozen waves, a mode at Γ or on the zone's boundary is too soft, beside the calculation's noise, to be sure of its frequency or that it's real."]}, "run_times": {"this_property": ["Drawing of randomly displaced supercells: 3 s on 4 vCPUs (Intel Xeon).", "r²SCAN single point, 54 runs: from 11 s (84 atoms, 9 k-points) to 46 s (140 atoms, 10 k-points) on 16 vCPUs (AMD EPYC), summing to 19 min.", "r²SCAN DFPT permittivity and Born charges with their ground state (28 atoms, 49 k-points, further k-points of its own for the field's response): 36 s on 16 vCPUs (AMD EPYC).", "phono3py and FourPhonon, phonon Boltzmann transport with three-phonon scattering and randomly sampled four-phonon processes, after a fit of force constants to given forces (28 atoms, 243 three-phonon q-points): 8.7 min on 16 vCPUs (Intel Xeon).", "Together these used 7.6 vCPU-hours."]}}